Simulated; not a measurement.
{"formula": "AgIn3Se5", "space_group": "P1", "property": "band gap", "method": {"name": "HSE06, without phonons or spin–orbit coupling, but for the values that name the coupling", "program": "dft", "known_error": "In our tests on 80 compounds of Cu or Ag, HSE06 missed the measured gap by 0.35 eV on average, and was usually too narrow."}, "values": {"band_gap_eV": 1.37, "gap_type": "direct", "valence_top_at": "Γ", "conduction_bottom_at": "Γ", "least_direct_gap_eV": 1.37, "band_gap_with_spin_orbit_eV": 1.32}, "structure": {"cell": {"a": 5.833, "b": 7.163, "c": 7.208, "alpha": 80.8, "beta": 66.04, "gamma": 66.03}, "sites": [["Ag", "1a", 0, 0, 0], ["In", "1a", 0.3984, 0.7922, 0.3633], ["In", "1a", 0.5587, 0.1981, 0.5701], ["In", "1a", 0.7773, 0.5779, 0.789], ["Se", "1a", 0.1489, 0.3124, 0.9047], ["Se", "1a", 0.324, 0.6545, 0.0926], ["Se", "1a", 0.4916, 0.1216, 0.2652], ["Se", "1a", 0.7741, 0.4806, 0.4541], ["Se", "1a", 0.9285, 0.8963, 0.6819]], "relaxed_in": "r²SCAN+rVV10", "starting_structure": "a guess, made by putting other elements into another crystal's structure, and relaxing or resizing it with learned potentials"}, "ground_state": {"method": "r²SCAN+rVV10", "program": "dft", "energy_above_hull_meV_per_atom": 1, "band_gap_eV": 0.88, "magnetic_order": "none"}, "notes_on_the_results": {"notes": ["The gap with spin–orbit coupling is HSE06's, less the 0.05 eV that the coupling takes from the gap in r²SCAN on this structure."]}, "run_times": {"this_property": ["HSE06 single point with band energies (9 atoms, 80 k-points, bands at 4 k-points): 44 s on 32 vCPUs (AMD EPYC).", "HSE06 single point (9 atoms, 80 k-points): 1.7 min on 32 vCPUs (AMD EPYC).", "r²SCAN single point (9 atoms, 48 k-points): 26 s on 4 vCPUs (AMD EPYC).", "r²SCAN single point (9 atoms, 210 k-points): 21 s on 16 vCPUs (AMD EPYC).", "r²SCAN single point with band energies (9 atoms, 120 k-points, bands at 301 k-points): 38 s on 16 vCPUs (AMD EPYC).", "r²SCAN single point with band energies (9 atoms, 120 k-points, bands at 7 k-points): 48 s on 4 vCPUs (AMD EPYC).", "r²SCAN+SOC single point with band energies (9 atoms, 80 k-points, with a search for the band edges over many further k-points): 73 s on 16 vCPUs (AMD EPYC).", "Together these used 2.0 vCPU-hours.", "Of these, the runs added for a study of the band edges with spin–orbit coupling (methods run: r²SCAN, r²SCAN+SOC) used 40 vCPU-minutes.", "A calculation may also rest on runs that weren't added for it."]}}